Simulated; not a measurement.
{"title": "Electromigration barriers: the Ru antisite with a vacancy in Ru2Al3", "crystal": {"formula": "Ru2Al3", "structure": "Os2Al3 type", "space group": "I4/mmm (139)", "r²SCAN conventional cell's edges in Å, and its angles": [3.077, 3.077, 14.286, 90.0, 90.0, 90.0]}, "method": "Plane-wave PAW DFT in our DFT code, in a periodic cell of 125 sites, at the perfect crystal's lattice at 0 K, with no spin–orbit coupling or zero-point energy. The learned potential PET-MAD proposed the starting structures, and gives none of the values. Structures and vibrations are r²SCAN's, without spin, with 0.25 eV of Gaussian smearing and k-points about 0.24 Å⁻¹ apart. Energies are single points on an interpolated mesh that is three times as fine, extrapolated from 0.15 eV of smearing to none, each with a search for lower electronic and magnetic states at 0.41 Å⁻¹. PBEsol and RPBE take those structures, scaled to their own volumes of the crystal. The smooth cutoff's middle is 450 eV in r²SCAN and 360 eV in the others. Each energy is corrected to zero pressure, by r²SCAN's stress and bulk modulus. The vibrations of the saddle of hop 2, the saddle of hop 5, the saddle of hop 10, the saddle of hop 12 and the saddle of hop 13 were run separately.", "lab_check": "This method missed its lab check. The main method differed from the measured values of 12 energies of vacancies' formation and migration by 12% on average; 5 elements' activation energies of self-diffusion by 3% on average; 5 elements' diffusion coefficients at high temperatures by a factor of 6.9 on average (all too low); 7 tracers' activation energies in compounds by 27% on average (5 too high); and 4 tracers' diffusion coefficients in compounds by a factor of 110 on average (all too low). Those are in Al, Co, Cu, Mo, MoSi2, Ni2Si, Ni3Al, NiAl, TiAl and W, and we found no firm value for Ru, Rh or Ir. Only the compounds' tracers were outside our limits. Compounds were taken as exactly stoichiometric, though a slight excess of one element can move their energies by more than these misses.", "our_tests": "In r²SCAN, in five or six crystals of high symmetry, cells of over twice the size moved 24 single defects' formation energies by 2% on average (0.13 eV at most), and 10 vacancies' barriers by 2% (0.08 eV). One of those cells' 9 searches for an interstitial missed its lowest form, by 0.2 eV. Denser k-points moved such energies by under 1% on average, and prefactors by up to threefold. A second search, on another potential, repeated 20 of 20 defects' barriers, and VASP's single points differed on 13 by under 1% on average (0.04 eV at most). A search can still miss a lower form or route. ", "about": "As this defect travels it carries 2 Al atoms the other way and 1 Ru atom with it. A migration barrier is the highest saddle of the lowest route found on which the defect advances without end, over the lowest form that has the same atoms, which needn't lie on that route. How much it carries depends on its number too, so the activation energy adds its formation energy, with atoms taken from or given to the bulk. That is an effective energy at 300 °C, with the chemical potentials that the bulk's single defects set at the exact composition. Rates are from classical harmonic transition-state theory, with the forms in equilibrium with each other, and are poor for barriers under about 0.15 eV. All methods use r²SCAN's vibrations of all the free atoms, in which any mode under 1.0 THz counts as that, but for a saddle's unstable one. Diffusion is that of a walk on the listed hops. A hop with no prefactor of its own takes that of r²SCAN's limiting one, and a form with no vibrations of its own takes the entropy of r²SCAN's lowest. The walk's count of parallel paths can be threefold off. The temperatures stand for a working chip, an accelerated test and the hottest step in making its wiring, at zero pressure. The current's force isn't calculated here. Lengths are in Å, volumes in Å³, charges in e and moments in μB. Bader charges are rough, and are left out where the program found their basins unstable. In r²SCAN the Ru antisite with a vacancy rests at 0 K as Ru vacancy and 2 × Ru on Al's site, which is 0.24 eV lower, and its barrier counts from there.", "search": {"about": "The potential tried hops of near atoms of either element into an empty site, and of two in a chain where one alone fell back. The defect had to stay within about 5 Å across, with at most three further misplaced atoms or empty sites. It sought no saddle over 7 eV. r²SCAN screened the likely hops by single points, and refined the lowest routes by climbing-image elastic bands.", "on the potential": {"forms": 531, "elastic bands": 696}, "in r²SCAN": {"single points": 39, "relaxations": 13, "elastic bands": 13}}, "effective formation energy of its lowest form, eV": {"r²SCAN": 3.69, "PBEsol": 3.32, "RPBE": 3.12, "spread": "0.57 eV, or 17% of their mean size"}, "binding energy of form 1 against its parts far apart (Ru vacancy and 2 × Ru on Al's site), in eV, positive if bound": {"r²SCAN": 2.03, "PBEsol": 2.39, "RPBE": 2.29}, "supercell": [[-7.6927, -7.6927, -7.143], [-7.6927, 7.6927, -7.143], [7.6927, -7.6927, -7.143]], "perfect crystal, in r²SCAN": {"Al": {"mean Bader charge": 1.98, "mean Bader volume": 5.53}, "Ru": {"mean Bader charge": -2.96, "mean Bader volume": 25.5}}, "forms, with energies over each method's lowest": [{"form": 1, "energy, eV": {"r²SCAN": 0.0, "PBEsol": 0.0, "RPBE": 0.0}, "in r²SCAN": {"parts": [{"part": "Ru vacancy", "neighbours": {"Ru": "2 at 2.26, 1 at 3.01, 2 at 3.04, 2 at 3.09", "Al": "2 at 2.33, 2 at 2.71, 2 at 2.76, 1 at 3.02"}, "neighbours in the perfect cell": {"Al": "4 at 2.51, 4 at 2.65, 1 at 2.86", "Ru": "1 at 3.02, 4 at 3.08"}, "neighbours' mean Bader charges": {"Ru": -2.18, "Al": 1.9}}, {"part": "Ru on Al's site", "site's multiplicity and symmetry": "4, 4mm", "neighbours": {"Al": "1 at 2.52, 1 at 2.63, 1 at 2.67, 1 at 2.69, 1 at 2.76, 1 at 2.87", "Ru": "1 at 2.54, 1 at 2.55, 1 at 2.65, 1 at 2.77, 1 at 3.00"}, "Bader charge": -1.33, "Bader volume": 20.7}, {"part": "Ru on Al's site", "site's multiplicity and symmetry": "4, 4mm", "neighbours": {"Al": "1 at 2.52, 1 at 2.63, 1 at 2.67, 1 at 2.69, 1 at 2.76, 1 at 2.87", "Ru": "1 at 2.54, 1 at 2.55, 1 at 2.65, 1 at 2.77, 1 at 3.00"}, "Bader charge": -1.33, "Bader volume": 20.7}], "the parts' distances from each other, from an antisite's lattice site": [2.51, 2.51, 3.08], "structure": {"elements, in order": "Al73Ru51", "positions": [[-3.0506, -9.2603, -14.2448], [-3.0609, -9.2441, -11.5114], [-6.2201, -6.0886, -14.218], [-6.0157, -6.2494, -16.9674], [-6.183, -6.1228, -11.495], [-4.6375, -7.6927, -7.2357], [-4.626, -7.6927, -9.9553], [-12.2818, 0.0001, -11.673], [-3.0506, -6.125, -14.2448], [-3.0609, -6.1413, -11.5114], [-1.5135, -7.6927, -7.1853], [-1.5308, -7.6927, -9.9392], [-9.3302, 0.0001, -11.5426], [1.5163, -7.6927, -7.1319], [1.5482, -7.6927, -9.911], [-6.1577, 0.0, -11.517], [4.6254, -7.6927, -7.128], [4.6043, -7.6927, -9.8969], [-3.076, 0.0001, -11.5066], [-9.2135, -3.0844, -14.3027], [-9.2106, -3.0933, -17.0752], [-9.3657, -2.946, -11.4492], [-7.6994, -4.6106, -7.1501], [-7.7397, -4.5733, -9.9282], [0.0495, -12.3527, -11.4872], [-6.1867, -3.061, -14.26], [-6.1356, -3.0804, -17.0576], [-6.1565, -3.0696, -11.5035], [-4.6256, -4.5965, -7.1802], [-4.6127, -4.6086, -9.9372], [-4.5781, -4.6787, -4.3941], [-3.0513, -3.0609, -14.2594], [-3.0802, -3.0778, -17.0495], [-3.07, -3.0694, -11.5047], [-1.5208, -4.6082, -7.1598], [-1.5178, -4.5994, -9.9322], [-1.673, -4.7466, -4.3063], [1.506, -4.6316, -7.1171], [1.5571, -4.6122, -9.9146], [1.5362, -4.6229, -4.3605], [4.6413, -4.6317, -7.1164], [4.6125, -4.6149, -9.9065], [4.6227, -4.6232, -4.3617], [-7.6709, -1.5648, -7.1244], [-7.6937, -1.5273, -9.9225], [0.0072, -9.2316, -11.5127], [-4.6181, -1.5564, -7.1347], [-4.6174, -1.533, -9.9069], [-4.609, -1.5419, -4.3741], [-1.5304, -1.5586, -7.1317], [-1.5215, -1.5198, -9.9082], [-1.5542, -1.5358, -4.3631], [1.4726, -1.6041, -7.075], [1.677, -1.4432, -9.8244], [1.5096, -1.5699, -4.352], [-7.6708, 1.5649, -7.1243], [-7.6936, 1.5274, -9.9225], [0.0072, -6.1537, -11.5126], [-4.6181, 1.5565, -7.1347], [-4.6174, 1.533, -9.9069], [-4.609, 1.5419, -4.3741], [-1.5304, 1.5587, -7.1316], [-1.5215, 1.5199, -9.9082], [-1.5541, 1.5358, -4.3631], [-0.0047, 0.0, -0.0164], [-0.0105, 0.0, -2.787], [0.0617, 0.0, -11.5055], [-7.6994, 4.6107, -7.1501], [-7.7398, 4.5733, -9.9282], [0.0495, -3.0327, -11.4872], [-4.6256, 4.5966, -7.1802], [-4.6127, 4.6087, -9.9372], [-4.578, 4.6788, -4.394], [-10.7803, -1.5336, -12.9365], [-3.0739, -9.2344, -8.7084], [-6.1471, -6.1558, -19.9871], [-6.1711, -6.1417, -8.7016], [-4.635, -7.6927, -12.7891], [-3.3262, -6.3667, -17.0916], [-10.7803, 1.5337, -12.9366], [-3.0739, -6.1509, -8.7084], [-1.5353, -7.6927, -12.8124], [-9.2735, 0.0001, -8.6721], [1.5428, -7.6927, -12.7696], [-6.1651, 0.0, -8.6394], [-3.0811, 0.0, -5.6342], [-3.0802, 0.0, -8.6408], [-1.5134, -10.7911, -12.7588], [-9.2679, -3.0276, -8.6506], [-7.7378, -4.5771, -12.7273], [-7.6523, -4.6352, -15.8104], [1.5535, -10.7906, -12.7485], [-6.1642, -3.072, -8.6603], [-4.6209, -4.6123, -12.7756], [-4.5833, -4.602, -15.7398], [-3.0734, -3.0944, -5.624], [-3.0673, -3.0691, -8.665], [-1.5134, -4.5943, -12.7588], [-9.2679, 3.0277, -8.6505], [1.5535, -4.5947, -12.7484], [-6.1642, 3.0721, -8.6603], [-3.0734, 3.0944, -5.6239], [-3.0673, 3.0692, -8.665], [-7.7197, -1.5344, -12.748], [0.0067, -9.2353, -8.6673], [-4.6169, -1.5353, -12.7658], [3.0736, -9.2335, -8.6364], [-1.5192, -1.5292, -12.7488], [-1.5447, -1.5444, -1.5102], [1.5456, -1.5368, -12.8441], [1.5216, -1.5509, -1.5586], [-7.7196, 1.5345, -12.748], [0.0067, -6.1501, -8.6673], [-4.617, 1.5354, -12.7658], [3.0736, -6.1519, -8.6365], [-1.5192, 1.5292, -12.7489], [-1.5447, 1.5444, -1.5103], [-0.0047, 0.0, -5.6203], [0.0414, 0.0001, -8.6253], [-0.0451, -3.1155, -5.5843], [0.0404, -3.0575, -8.6674], [3.0718, -3.0804, -5.6327], [3.1094, -3.0906, -8.5969], [-3.3263, -9.0182, -17.0915]]}}}, {"form": 2, "energy, eV": {"r²SCAN": 0.24, "PBEsol": 0.41, "RPBE": 0.33}, "in r²SCAN": {"parts": [{"part": "Al vacancy", "site's multiplicity and symmetry": "4, 4mm"}, {"part": "Ru on Al's site", "site's multiplicity and symmetry": "4, 4mm", "moment": 0.86}], "the parts' distances from each other, from an antisite's lattice site": [3.08]}}, {"form": 3, "energy, eV": {"r²SCAN": 0.25, "PBEsol": 0.34, "RPBE": 0.28}, "in r²SCAN": {"parts": [{"part": "Al vacancy", "site's multiplicity and symmetry": "4, 4mm"}, {"part": "Ru on Al's site", "site's multiplicity and symmetry": "4, 4mm"}], "the parts' distances from each other, from an antisite's lattice site": [2.7]}}, {"form": 4, "energy, eV": {"r²SCAN": 0.28, "PBEsol": 0.61, "RPBE": 0.5}, "in r²SCAN": {"parts": [{"part": "Al vacancy", "site's multiplicity and symmetry": "4, 4mm"}, {"part": "Ru on Al's site", "site's multiplicity and symmetry": "2, 4/mmm", "moment": 1.46}], "the parts' distances from each other, from an antisite's lattice site": [5.16]}}, {"form": 5, "energy, eV": {"r²SCAN": 0.37, "PBEsol": 0.4, "RPBE": 0.33}, "in r²SCAN": {"parts": ["Ru vacancy", {"part": "Ru on Al's site", "site's multiplicity and symmetry": "4, 4mm"}, {"part": "Ru on Al's site", "site's multiplicity and symmetry": "4, 4mm"}], "the parts' distances from each other, from an antisite's lattice site": [2.51, 2.51, 4.35]}}, {"form": 6, "energy, eV": {"r²SCAN": 0.42, "PBEsol": 0.76, "RPBE": 0.64}, "in r²SCAN": {"parts": [{"part": "Al vacancy", "site's multiplicity and symmetry": "4, 4mm"}, {"part": "Ru on Al's site", "site's multiplicity and symmetry": "2, 4/mmm", "moment": 1.47}], "the parts' distances from each other, from an antisite's lattice site": [4.14]}}, {"form": 7, "energy, eV": {"r²SCAN": 0.56, "PBEsol": 0.65, "RPBE": 0.58}, "in r²SCAN": {"parts": [{"part": "Al vacancy", "site's multiplicity and symmetry": "4, 4mm"}, {"part": "Ru on Al's site", "site's multiplicity and symmetry": "4, 4mm", "moment": 0.98}], "the parts' distances from each other, from an antisite's lattice site": [4.35]}}, {"form": 8, "energy, eV": {"r²SCAN": 1.04, "PBEsol": 1.21, "RPBE": 1.11}, "in r²SCAN": {"parts": ["Ru vacancy", {"part": "Ru on Al's site", "site's multiplicity and symmetry": "4, 4mm"}, {"part": "Ru on Al's site", "site's multiplicity and symmetry": "2, 4/mmm", "moment": 1.42}], "the parts' distances from each other, from an antisite's lattice site": [2.51, 2.65, 5.16]}}, {"form": 9, "energy, eV": {"r²SCAN": 1.05, "PBEsol": 1.18, "RPBE": 1.09}, "in r²SCAN": {"parts": ["Ru vacancy", {"part": "Ru on Al's site", "site's multiplicity and symmetry": "4, 4mm"}, {"part": "Ru on Al's site", "site's multiplicity and symmetry": "2, 4/mmm", "moment": 1.37}], "the parts' distances from each other, from an antisite's lattice site": [2.51, 2.65, 4.14]}}, {"form": 10, "energy, eV": {"r²SCAN": 1.82, "PBEsol": 2.21, "RPBE": 1.93}, "in r²SCAN": {"parts": [{"part": "Al vacancy", "site's multiplicity and symmetry": "2, 4/mmm"}, {"part": "Ru on Al's site", "site's multiplicity and symmetry": "2, 4/mmm", "moment": 1.48}], "the parts' distances from each other, from an antisite's lattice site": [4.35]}}, {"form": 11, "energy, eV": {"r²SCAN": 1.84, "PBEsol": 2.19, "RPBE": 1.94}, "in r²SCAN": {"parts": [{"part": "Al vacancy", "site's multiplicity and symmetry": "2, 4/mmm"}, {"part": "Ru on Al's site", "site's multiplicity and symmetry": "2, 4/mmm", "moment": 1.39}], "the parts' distances from each other, from an antisite's lattice site": [3.08]}}, {"form": 12, "energy, eV": {"r²SCAN": 1.87, "PBEsol": 1.95, "RPBE": 1.72}, "in r²SCAN": {"parts": [{"part": "Al vacancy", "site's multiplicity and symmetry": "2, 4/mmm"}, {"part": "Ru on Al's site", "site's multiplicity and symmetry": "4, 4mm"}], "the parts' distances from each other, from an antisite's lattice site": [5.16]}}, {"form": 13, "energy, eV": {"r²SCAN": 1.95, "PBEsol": 2.06, "RPBE": 1.83}, "in r²SCAN": {"parts": [{"part": "Al vacancy", "site's multiplicity and symmetry": "2, 4/mmm"}, {"part": "Ru on Al's site", "site's multiplicity and symmetry": "4, 4mm", "moment": 0.81}], "the parts' distances from each other, from an antisite's lattice site": [4.14]}}], "hops, with energies likewise": [{"hop": 1, "from form": 3, "to form": 3, "moves": ["Ru goes 1.82 Å, from Al's site to Al's site"], "saddle, eV": {"r²SCAN": 0.6, "PBEsol": 0.7, "RPBE": 0.59}}, {"hop": 2, "from form": 7, "to form": 5, "moves": ["Ru goes 2.18 Å, from Ru's site to Al's site"], "saddle, eV": {"r²SCAN": 1.22, "PBEsol": 1.19, "RPBE": 1.07}, "r²SCAN Vineyard prefactor from form 1, THz": 5.5}, {"hop": 3, "from form": 3, "to form": 7, "moves": ["Al goes 2.52 Å, from Al's site to Al's site"], "saddle, eV": {"r²SCAN": 1.14, "PBEsol": 1.17, "RPBE": 1.06}}, {"hop": 4, "from form": 2, "to form": 3, "moves": ["Al goes 2.43 Å, from Al's site to Al's site"], "saddle, eV": {"r²SCAN": 1.2, "PBEsol": 1.18, "RPBE": 1.09}, "r²SCAN Vineyard prefactor from form 1, THz": 110.0}, {"hop": 5, "from form": 2, "to form": 1, "moves": ["Ru goes 2.2 Å, from Ru's site to Al's site"], "saddle, eV": {"r²SCAN": 1.27, "PBEsol": 1.2, "RPBE": 1.11}, "r²SCAN Vineyard prefactor from form 1, THz": 7.4}, {"hop": 6, "from form": 6, "to form": 9, "moves": ["Ru goes 2.24 Å, from Ru's site to Al's site"], "saddle, eV": {"r²SCAN": 2.04, "PBEsol": 2.1, "RPBE": 1.96}}, {"hop": 7, "from form": 4, "to form": 8, "moves": ["Ru goes 2.19 Å, from Ru's site to Al's site"], "saddle, eV": {"r²SCAN": 2.18, "PBEsol": 2.27, "RPBE": 2.11}}, {"hop": 8, "from form": 9, "to form": 13, "moves": ["Ru goes 2.5 Å, from Al's site to Ru's site"], "saddle, eV": {"r²SCAN": 2.53, "PBEsol": 2.56, "RPBE": 2.34}}, {"hop": 9, "from form": 13, "to form": 2, "moves": ["Al goes 2.61 Å along about ⟨001⟩, from Al's site to Al's site"], "saddle, eV": {"r²SCAN": 2.67, "PBEsol": 2.69, "RPBE": 2.44}, "r²SCAN Vineyard prefactor from form 1, THz": 340.0}, {"hop": 10, "from form": 8, "to form": 12, "moves": ["Ru goes 2.28 Å, from Al's site to Ru's site"], "saddle, eV": {"r²SCAN": 2.73, "PBEsol": 2.75, "RPBE": 2.49}, "r²SCAN Vineyard prefactor from form 1, THz": 37.0}, {"hop": 11, "from form": 12, "to form": 7, "moves": ["Al goes 2.73 Å along about ⟨001⟩, from Al's site to Al's site"], "saddle, eV": {"r²SCAN": 2.78, "PBEsol": 2.73, "RPBE": 2.49}}, {"hop": 12, "from form": 6, "to form": 11, "moves": ["Al goes 2.67 Å along about ⟨001⟩, from Al's site to Al's site"], "saddle, eV": {"r²SCAN": 2.58, "PBEsol": 2.82, "RPBE": 2.53}, "r²SCAN Vineyard prefactor from form 1, THz": 7.4}, {"hop": 13, "from form": 4, "to form": 10, "moves": ["Al goes 2.65 Å along about ⟨001⟩, from Al's site to Al's site"], "saddle, eV": {"r²SCAN": 2.5, "PBEsol": 2.76, "RPBE": 2.46}, "r²SCAN Vineyard prefactor from form 1, THz": 8.0}], "directions": {"in the basal plane": {"the hops in one period of r²SCAN's route, each in some orientation and sense": [4, 1, 4, 4, 1, 4], "limiting hop": {"r²SCAN": 4, "PBEsol": 4, "RPBE": 2}, "migration barrier, eV": {"r²SCAN": 1.2, "PBEsol": 1.18, "RPBE": 1.07, "spread": "0.12 eV, or 11% of their mean size"}, "form 1 isn't on this route, whose barrier from its own lowest form is, in eV": {"r²SCAN": 0.96, "PBEsol": 0.83, "RPBE": 0.81}, "each method's limiting saddle over the plain Ru antisite with a vacancy, eV": {"r²SCAN": 0.96, "PBEsol": 0.77, "RPBE": 0.74}, "activation energy, with its formation, eV": {"r²SCAN": 4.89, "PBEsol": 4.5, "RPBE": 4.2, "spread": "0.69 eV, or 15% of their mean size"}, "r²SCAN migration volume": -1.2, "r²SCAN barrier in the fixed cell, with the structures' own k-points and smearing, eV": {"our DFT code": 1.23, "VASP's single points on our DFT code's structures": 1.23}, "rates": {"r²SCAN unstable mode, i THz": 4.4, "r²SCAN Vineyard prefactor from form 1, in the fixed cell, THz": 110.0, "prefactor with thermal expansion, as used, THz": 67.0, "prefactor in a method with another limiting hop or lowest form, from r²SCAN's vibrations of those, with thermal expansion, as used, THz": {"RPBE": 6.9}, "log10 of the passages over one such saddle each way, per second, over the number of defects in the lowest form": {"100 °C": {"r²SCAN": -2.4, "PBEsol": -2.1, "RPBE": -1.7, "spread": 0.7}, "300 °C": {"r²SCAN": 3.3, "PBEsol": 3.5, "RPBE": 3.4, "spread": 0.2}, "400 °C": {"r²SCAN": 4.9, "PBEsol": 5.0, "RPBE": 4.8, "spread": 0.2}}}, "log10 of the defect's own diffusion coefficient at 300 °C, in cm²/s": {"r²SCAN": -12.9, "PBEsol": -12.7, "RPBE": -11.9}, "limiting saddle, in r²SCAN": {"moving atoms": [{"element": "Al", "off the straight line": 0.05, "neighbours": {"Ru": "1 at 2.43, 1 at 2.47, 1 at 2.51, 1 at 3.02, 1 at 3.04", "Al": "2 at 2.58, 1 at 2.61"}, "Bader charge": 1.86, "Bader volume": 6.9}], "structure": {"elements, in order": "Al73Ru51", "positions": [[-3.0648, -9.2426, -14.2615], [-3.0742, -9.2374, -11.5198], [-6.1746, -6.1348, -14.2724], [-6.2077, -6.1702, -17.0652], [-6.1574, -6.1524, -11.5093], [-4.635, -7.6984, -7.1208], [-4.6201, -7.6955, -9.918], [-11.5766, 0.7684, -10.7606], [-3.0659, -6.1427, -14.3009], [-3.0746, -6.1534, -11.507], [-1.5161, -7.7085, -7.1568], [-1.5352, -7.6996, -9.9152], [-9.1752, 0.077, -11.5119], [1.5375, -7.6901, -7.1429], [1.5386, -7.6984, -9.9134], [-6.1537, 0.0148, -11.5172], [4.6176, -7.695, -7.1401], [4.6185, -7.6867, -9.9099], [-3.0788, -0.0037, -11.5155], [-9.2479, -3.054, -14.2757], [-9.2279, -3.0765, -17.0504], [-9.2029, -3.0887, -11.5202], [-7.6572, -4.6452, -7.1133], [-7.6861, -4.6186, -9.8973], [0.0085, -12.3097, -11.5201], [-6.123, -3.1118, -14.3112], [-6.1441, -3.0921, -17.0521], [-6.1599, -3.0766, -11.5206], [-4.6395, -4.5957, -7.1511], [-4.6214, -4.6078, -9.9179], [-4.5889, -4.5689, -4.3742], [-3.084, -3.0901, -14.292], [-3.0585, -3.0815, -17.0378], [-3.0815, -3.0737, -11.5166], [-1.5092, -4.5847, -7.1575], [-1.5266, -4.6046, -9.927], [-1.6284, -4.7073, -4.3137], [1.5252, -4.6171, -7.1276], [1.5201, -4.6431, -9.9], [1.548, -4.6096, -4.365], [4.6162, -4.6152, -7.1365], [4.6094, -4.608, -9.9207], [4.6218, -4.607, -4.3711], [-7.7257, -1.5075, -7.1639], [-7.7042, -1.5187, -9.9266], [-0.0038, -9.2348, -11.5211], [-4.6122, -1.5397, -7.1413], [-4.6234, -1.5369, -9.915], [-4.6081, -1.5414, -4.37], [-1.5314, -1.5428, -7.1424], [-1.5386, -1.5381, -9.9165], [-1.5398, -1.5332, -4.3654], [1.5173, -1.5517, -7.1229], [1.653, -1.4349, -9.9927], [1.5334, -1.5469, -4.3573], [-7.7061, 1.5265, -7.1444], [-7.6808, 1.5687, -9.8927], [-0.0068, -6.1676, -11.5183], [-4.6136, 1.5394, -7.1447], [-4.6102, 1.5445, -9.912], [-4.6251, 1.5349, -4.3748], [-1.5347, 1.5347, -7.1455], [-1.5363, 1.5354, -9.913], [-1.5331, 1.5439, -4.3689], [0.0166, 0.0096, 0.0115], [-0.0013, 0.0046, -2.7649], [-0.0021, -0.0074, -11.5278], [-7.6913, 4.6165, -7.1411], [-7.7184, 4.5895, -9.9159], [0.03, -3.0569, -11.5057], [-4.6153, 4.6249, -7.144], [-4.6098, 4.6179, -9.9076], [-4.6846, 4.5523, -4.3944], [-10.811, -1.4683, -12.642], [-3.0756, -9.2267, -8.6295], [-6.0967, -6.1808, -19.8519], [-6.1542, -6.1497, -8.6496], [-4.6243, -7.6874, -12.7509], [-4.6009, -7.7195, -15.683], [-10.7563, 1.5431, -12.9166], [-3.0754, -6.1488, -8.6909], [-1.539, -7.6905, -12.7937], [-9.3428, 0.0124, -8.76], [1.5381, -7.6991, -12.7809], [-6.1686, 0.0053, -8.66], [-3.0768, 0.0111, -5.625], [-3.0809, -0.0015, -8.6551], [-1.5254, -10.7781, -12.7964], [-9.261, -3.0454, -8.6764], [-7.6973, -4.6088, -12.7795], [-7.6957, -4.6164, -15.7971], [1.5408, -10.7608, -12.7732], [-6.1732, -3.0665, -8.6541], [-4.6187, -4.6135, -12.7762], [-4.5774, -4.6991, -15.8707], [-3.0607, -3.0787, -5.6339], [-3.0772, -3.0716, -8.6631], [-1.5317, -4.6072, -12.7579], [-9.235, 3.0547, -8.642], [1.527, -4.6352, -12.7872], [-6.145, 3.0796, -8.6483], [-3.078, 3.0934, -5.6277], [-3.0704, 3.0781, -8.648], [-7.6994, -1.5308, -12.7725], [0.0085, -9.2391, -8.6517], [-4.6255, -1.5386, -12.7767], [3.0828, -9.2373, -8.6595], [-1.5374, -1.5411, -12.7717], [-1.5376, -1.5298, -1.5076], [1.56, -1.5274, -12.7679], [1.5303, -1.5419, -1.5186], [-7.6868, 1.5577, -12.7803], [-0.001, -6.1583, -8.6563], [-4.6094, 1.5392, -12.7724], [3.0772, -6.149, -8.6527], [-1.5345, 1.5361, -12.7701], [-1.5389, 1.5558, -1.506], [-0.0055, 0.0013, -5.6234], [0.0099, -0.014, -8.6544], [-0.017, -3.0899, -5.6025], [0.0341, -3.0577, -8.6834], [3.0725, -3.0827, -5.6356], [3.0786, -3.0669, -8.6398], [-3.1731, -9.2519, -17.2762]]}}}, "along c": {"the hops in one period of r²SCAN's route, each in some orientation and sense": [9, 4, 1, 4, 5, 5, 9, 8, 6, 12, 12, 6, 8], "limiting hop": {"r²SCAN": 9, "PBEsol": 13, "RPBE": 10}, "migration barrier, eV": {"r²SCAN": 2.67, "PBEsol": 2.76, "RPBE": 2.49, "spread": "0.27 eV, or 10% of their mean size"}, "each method's limiting saddle over the plain Ru antisite with a vacancy, eV": {"r²SCAN": 2.43, "PBEsol": 2.36, "RPBE": 2.16}, "activation energy, with its formation, eV": {"r²SCAN": 6.36, "PBEsol": 6.08, "RPBE": 5.61, "spread": "0.75 eV, or 12% of their mean size"}, "r²SCAN migration volume": 6.2, "r²SCAN barrier in the fixed cell, with the structures' own k-points and smearing, eV": {"our DFT code": 2.72, "VASP's single points on our DFT code's structures": 2.72}, "rates": {"r²SCAN unstable mode, i THz": 5.1, "r²SCAN Vineyard prefactor from form 1, in the fixed cell, THz": 340.0, "modes too soft to be harmonic, which count as 1.0 THz, with a slightly unstable one negative": [0.6], "prefactor with thermal expansion, as used, THz": 3800.0, "prefactor in a method with another limiting hop or lowest form, from r²SCAN's vibrations of those, with thermal expansion, as used, THz": {"PBEsol": 140.0, "RPBE": 110.0}, "log10 of the passages over one such saddle each way, per second, over the number of defects in the lowest form": {"100 °C": {"r²SCAN": -20.5, "PBEsol": -23.2, "RPBE": -19.7, "spread": 3.5}, "300 °C": {"r²SCAN": -7.9, "PBEsol": -10.2, "RPBE": -7.9, "spread": 2.3}, "400 °C": {"r²SCAN": -4.4, "PBEsol": -6.5, "RPBE": -4.6, "spread": 2.1}}}, "log10 of the defect's own diffusion coefficient at 300 °C, in cm²/s": {"r²SCAN": -23.6, "PBEsol": -25.2, "RPBE": -22.7}, "limiting saddle, in r²SCAN": {"moving atoms": [{"element": "Al", "off the straight line": 0.04, "neighbours": {"Ru": "4 at 2.36"}, "Bader charge": 1.92, "Bader volume": 6.9}], "structure": {"elements, in order": "Al73Ru51", "positions": [[-3.0766, -9.2805, -14.2478], [-3.0773, -9.2271, -11.5303], [-6.2245, -6.0794, -14.256], [-6.1583, -6.1426, -17.0335], [-6.1546, -6.1509, -11.5317], [-4.6547, -7.7016, -7.1739], [-4.6011, -7.6697, -9.9419], [-12.2074, 0.0389, -11.5028], [-3.0777, -6.2487, -15.7704], [-3.0773, -6.1607, -11.6237], [-1.4995, -7.7017, -7.1736], [-1.5532, -7.6698, -9.942], [-9.333, 0.0379, -11.5008], [1.5137, -7.6851, -7.1421], [1.5358, -7.6857, -9.9256], [-6.1539, 0.0077, -11.5088], [4.6156, -7.6894, -7.1486], [4.6154, -7.6812, -9.9], [-3.0772, 0.0002, -11.5224], [-9.2327, -3.0688, -14.3027], [-9.2401, -3.0736, -17.08], [-9.3267, -3.0032, -11.5009], [-7.6623, -4.6283, -7.1348], [-7.7073, -4.6029, -9.9336], [-0.0017, -12.3216, -11.5026], [-6.2019, -3.0412, -14.2782], [-6.1678, -3.0592, -17.101], [-6.1265, -3.0999, -11.5317], [-4.6382, -4.5958, -7.144], [-4.5916, -4.6355, -9.9433], [-4.5377, -4.6955, -4.2957], [-3.077, -3.067, -14.2858], [-3.0772, -3.0734, -17.0316], [-3.0771, -3.0703, -11.5356], [-1.516, -4.5958, -7.144], [-1.5628, -4.6356, -9.9434], [-1.6169, -4.6958, -4.2953], [1.5072, -4.6288, -7.1342], [1.5527, -4.6032, -9.9334], [1.54, -4.6291, -4.3594], [4.6158, -4.6248, -7.138], [4.6156, -4.6122, -9.9022], [4.6156, -4.6271, -4.3716], [-7.5885, -1.6484, -7.095], [-7.6686, -1.5863, -9.9706], [-0.0249, -9.2067, -11.5268], [-4.6097, -1.5613, -7.1406], [-4.6088, -1.5445, -9.9191], [-4.5987, -1.5338, -4.3632], [-1.5446, -1.5613, -7.1407], [-1.5454, -1.5444, -9.9192], [-1.5557, -1.5337, -4.3631], [1.4329, -1.6501, -7.0942], [1.5158, -1.5861, -9.9702], [1.5635, -1.514, -4.3837], [-7.6241, 1.611, -7.1138], [-7.6886, 1.5495, -9.8908], [0.0005, -6.1509, -11.5319], [-4.6189, 1.5448, -7.149], [-4.6073, 1.5321, -9.9085], [-4.6041, 1.5403, -4.3724], [-1.5354, 1.5446, -7.149], [-1.5469, 1.532, -9.9086], [-1.5502, 1.5401, -4.3723], [0.0246, 0.0076, 0.0008], [0.0027, 0.007, -2.7827], [0.0, 0.0077, -11.5087], [-7.6455, 4.6514, -7.1354], [-7.6793, 4.6334, -9.958], [-0.0276, -3.0999, -11.5317], [-4.6143, 4.6237, -7.16], [-4.607, 4.6188, -9.9369], [-4.521, 4.6885, -4.359], [-10.7699, -1.5125, -12.9035], [-3.0772, -9.2232, -8.6971], [-6.1208, -6.1602, -19.8776], [-6.1531, -6.1478, -8.6711], [-4.6227, -7.6961, -12.8393], [-4.8315, -7.8137, -15.6527], [-10.7697, 1.5352, -12.9291], [-3.0771, -6.1518, -8.6695], [-1.5314, -7.696, -12.8384], [-9.0178, -0.1221, -8.5143], [1.5579, -7.6932, -12.7742], [-6.1446, -0.0124, -8.6718], [-3.0772, -0.0006, -5.6389], [-3.0771, -0.0099, -8.6486], [-1.531, -10.7964, -12.7785], [-9.2341, -3.0661, -8.6401], [-7.7327, -4.5899, -12.7484], [-7.7129, -4.6009, -15.8133], [1.564, -10.7916, -12.7263], [-6.1418, -3.0973, -8.6722], [-4.6209, -4.6032, -12.7887], [-4.6991, -4.5361, -15.772], [-3.0771, -3.1078, -5.5969], [-3.0771, -3.0853, -8.6605], [-1.5335, -4.6035, -12.7888], [-9.1481, 3.1562, -8.6293], [1.5779, -4.5902, -12.749], [-6.1345, 3.0914, -8.6702], [-3.077, 3.0872, -5.6327], [-3.0771, 3.0758, -8.6578], [-7.7091, -1.5312, -12.7469], [-0.0065, -9.2215, -8.6785], [-4.6206, -1.5234, -12.7802], [3.0702, -9.2151, -8.6617], [-1.5336, -1.5234, -12.7801], [-1.5318, -1.5224, -1.5188], [1.5548, -1.5312, -12.7474], [1.5448, -1.5289, -1.5356], [-7.7266, 1.5321, -12.7341], [-0.0013, -6.1479, -8.671], [-4.6215, 1.5339, -12.775], [3.0704, -6.1438, -8.6519], [-1.5327, 1.5339, -12.775], [-1.5321, 1.5488, -1.5091], [-0.0193, -0.0006, -5.6313], [-0.0091, -0.0124, -8.6722], [-0.026, -3.0992, -5.5828], [-0.0125, -3.0973, -8.6725], [3.0694, -3.1039, -5.6353], [3.0792, -3.0668, -8.6387], [-3.0809, -9.0175, -17.0858]]}}}}, "for reference, copper's vacancy, calculated alike": {"migration barrier, eV": {"r²SCAN": 0.81, "PBEsol": 0.82, "RPBE": 0.69}, "activation energy, with its formation, eV": {"r²SCAN": 1.96, "PBEsol": 2.07, "RPBE": 1.68}}, "doubts": ["Some of these results are doubtful; see the notes after them."], "notes_on_the_results": {"doubts": ["The potential's search left paths untried or unsettled that might be lower along c.", "The search found other magnetic states, lower by up to 0.52 eV in r²SCAN, 0.19 eV in PBEsol and 0.25 eV in RPBE. Their energies are used, but their structures weren't relaxed again. r²SCAN tends to overstate metals' magnetism.", "Among the single defects, which set the chemical potentials: The search found other magnetic states, lower by up to 0.53 eV in r²SCAN, 0.19 eV in PBEsol and 0.26 eV in RPBE. Their energies are used, but their structures weren't relaxed again. r²SCAN tends to overstate metals' magnetism."]}, "run_times": ["r²SCAN relaxation of the crystal, and its stresses in each functional, in our DFT code (5 atoms): 140 s on 16 vCPUs (AMD EPYC).", "r²SCAN relaxation in our DFT code, 10 runs (124 to 125 atoms): 15 to 102 s each on 16 vCPUs (AMD EPYC).", "r²SCAN single point, with a search for lower electronic states, in our DFT code (125 atoms): 204 s on 16 vCPUs (AMD EPYC).", "PBEsol single point, with a search for lower electronic states, in our DFT code, 27 runs (124 to 125 atoms): 13 to 34 s each on one H200.", "RPBE single point, with a search for lower electronic states, in our DFT code, 27 runs (124 to 125 atoms): 13 to 24 s each on one H200.", "r²SCAN vibrations in our DFT code, 5 runs (124 to 125 atoms): 15 to 702 s each on one H200.", "search for forms and paths on a learned potential (124 atoms): 3,882 s on 16 vCPUs (Intel Xeon).", "r²SCAN single points on proposed structures in our DFT code, 7 runs (124 atoms): 122 to 261 s each on 16 vCPUs (AMD EPYC).", "r²SCAN climbing-image elastic band in our DFT code, 11 runs (124 atoms): 18 to 33 s each on one H200.", "r²SCAN climbing-image elastic band in our DFT code, 2 runs (124 atoms): 26 to 32 s each on one H100.", "r²SCAN relaxation in our DFT code, 4 runs (124 atoms): 9 to 13 s each on one H200.", "r²SCAN single point, with a search for lower electronic states, in our DFT code, 26 runs (124 atoms): 21 to 36 s each on one H200."]}